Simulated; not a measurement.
{"subject": "Diffusion of N as an interstitial along the Σ3 (112)[1-10] symmetric tilt boundary of IrAl (CsCl type)", "series": ["Interstitials diffusing along the Σ3 (112)[1-10] symmetric tilt boundary of IrAl (CsCl type), in which the moving element changes", "Diffusion of N as an interstitial along grain boundaries of IrAl (CsCl type), in which the boundary changes"], "method": "Plane-wave PAW r²SCAN, at a cutoff of 570 eV, with no spin–orbit coupling, zero-point energy, tunnelling or entropy. The periodic cell has 160 sites and one defect, 9.9 Å from its images. Its size is fixed, as are the atoms at its second boundary, 12.4 Å away. The perfect crystal's cell has 128 sites, and meshes that are about as dense. The perfect crystal's lowest form was also relaxed in r²SCAN in a cell of 432 sites. That changes its lowest energy by -0.23 eV in r²SCAN, and the segregation energies count from there. PBEsol and RPBE take r²SCAN's change. The perfect crystal's barriers are still the smaller cell's. A learned potential proposed the defect's forms and the hops between them, some of several atoms at once, within about 4.5 Å of the boundary. An optimiser of ours then relaxed on r²SCAN's forces the forms that might be lowest, and the forms and saddles of the lowest routes, aiming at 0.03 eV/Å, on 4 k-points and with a Gaussian smearing of 0.25 eV. Those runs had no spin. Hops in which atoms pass from site to site in a ring round the cell, or that take an antisite about half its width from the rest of the defect, were left out. Each relaxed hop was traced from end to end, in steps that move no atom by more than about 1 Å, so a short one may have no points but its ends and its top. No frequencies were calculated. Each energy is a single point on 27 k-points, with a search for lower electronic states, extrapolated from a smearing of 0.15 eV. There the program solves a few k-points and interpolates to the rest, and the search's trials take a coarser mesh. The other methods are such single points on r²SCAN's deciding structures, on 27 k-points, scaled to their own volume of IrAl: PBEsol (480 eV, lengths × 0.9984) and RPBE (480 eV, lengths × 1.0128). Lengths, charges and moments are r²SCAN's. A route is a chain of hops that carries N on without end, at least partly along the named direction, and its migration barrier is its highest point over that defect's lowest form. Each migration barrier counts from the lowest state in its own cell, so where the boundary binds the mover it can have a higher one than the crystal and still carry more.", "known_errors": "In random cases without a gap, a second search, twice as hard and on another potential, changed the easiest direction's value by 0.03 eV on average (2% of the mean value), and by over 0.1 eV in 4 of 32, and the other direction's by 0.02 eV on average (1% of the mean value), and by over 0.1 eV in 3 of 32. In tests, mostly of metals' grain boundaries, a new search in a cell of about twice the area changed the easiest direction's value by 0.15 eV on average (8% of the mean value), and by over 0.1 eV in 7 of 12, and the other direction's by 0.13 eV on average (6% of the mean value), and by over 0.1 eV in 3 of 11. One ordered boundary or interface at 0 K isn't a real one, which is more disordered and has many routes. Perfect IrAl is barely stable against vacancies, and in r²SCAN slightly unstable. ", "lab_check": "Too few measurements could be compared to pass or fail our migration barriers in conducting compounds. The mean error of r²SCAN was 1.56 eV for 3 loosely measured activation energies of guests in films of TiN (205% of their size, with all of ours too high). Such measurements disagree widely, and a film may have open gaps between its grains.", "clean_boundary": {"method": "r²SCAN", "crystal": "CsCl type", "sigma": 3, "disorientation_deg": 60.0, "energy_J_m2": 0.603, "excess_volume_A": 0.17, "work_of_separation_J_m2": 4.16, "roomiest_hole_radius_A": 1.9, "roomiest_hole_radius_in_the_bulk_A": 1.67, "repeat_in_coincidence_cells": 1, "found_by": "A search of 1,282 trials on interatomic potentials, ranked by the learned PET-MAD, varied the grains' slide, the boundary's number of atoms and its repeat, at the crystal's composition. r²SCAN relaxed the lowest candidates, and this is the lowest of those that ended soundly, or the simplest that ties with it."}, "in_the_perfect_crystal": [{"defect": "N as an interstitial", "searched": {"PET-MAD": {"starts": 23, "forms": 3, "paths": 97}, "r²SCAN": {"forms": 1, "paths": 4, "further_tops_looked_at": 15}}, "forms": [{"form": "A", "N": {"neighbours_A": {"Al": [1.83, 1.83], "Ir": [1.96, 1.96]}, "next_atom_beyond_those_A": 2.52, "Voronoi_volume_A3": 8.7, "Bader_charge_e": -1.81}, "over_the_lowest_form_eV": {"r²SCAN": 0.0}}], "main_hops": [{"hop": 1, "between_forms": ["A", "A"], "atoms_that_move_A": [["N", 3.25]], "N_at_the_top": {"neighbours_A": {"Al": [1.79, 1.79], "Ir": [2.03, 2.22, 2.26]}, "next_atom_beyond_those_A": 2.7, "Voronoi_volume_A3": 9.2, "Bader_charge_e": -1.75}, "top_over_its_two_ends_eV": {"r²SCAN": [0.48, 0.48]}, "top_over_the_lowest_form_eV": {"r²SCAN": 0.48}}], "lowest_route_in_any_direction": {"hops_in_a_repeat": 2, "repeat_A": 5.99, "highest_hop": 1, "migration_barrier_eV": {"r²SCAN": 0.48, "PBEsol": 0.49, "RPBE": 0.44}}}], "at_the_boundary": [{"defect": "N as an interstitial", "searched": {"PET-MAD": {"starts": 80, "forms": 15, "paths": 118}, "r²SCAN": {"forms": 4, "paths": 6, "further_tops_looked_at": 4}}, "forms": [{"form": "A", "N": {"height_A": 0.0, "neighbours_A": {"Al": [1.9, 1.93, 1.93], "Ir": [2.05, 2.05]}, "next_atom_beyond_those_A": 2.59, "Voronoi_volume_A3": 8.7, "Bader_charge_e": -1.99}, "over_the_lowest_form_eV": {"r²SCAN": 0.0}}, {"form": "B", "N": {"height_A": 0.71, "neighbours_A": {"Al": [1.8, 1.81], "Ir": [2.05, 2.12]}, "next_atom_beyond_those_A": 2.42, "Voronoi_volume_A3": 9.4, "Bader_charge_e": -1.86}, "over_the_lowest_form_eV": {"r²SCAN": 0.91}}, {"form": "C", "N": {"height_A": 0.0, "neighbours_A": {"Al": [1.87, 1.87], "Ir": [2.08, 2.13, 2.14]}, "next_atom_beyond_those_A": 2.92, "Voronoi_volume_A3": 9.5, "Bader_charge_e": -1.73}, "over_the_lowest_form_eV": {"r²SCAN": 1.05}}, {"form": "D", "N": {"height_A": 0.0, "neighbours_A": {"Al": [1.82], "Ir": [1.99, 1.99, 2.03]}, "next_atom_beyond_those_A": 2.71, "Voronoi_volume_A3": 9.9, "Bader_charge_e": -1.4}, "over_the_lowest_form_eV": {"r²SCAN": 1.33}}], "main_hops": [{"hop": 1, "between_forms": ["A", "B"], "atoms_that_move_A": [["N", 1.5]], "N_at_the_top": {"height_A": 0.39, "neighbours_A": {"Al": [1.79, 1.81, 1.97], "Ir": [2.1]}, "next_atom_beyond_those_A": 2.46, "Voronoi_volume_A3": 9.3, "Bader_charge_e": -2.02}, "top_over_its_two_ends_eV": {"r²SCAN": [0.99, 0.08]}, "top_over_the_lowest_form_eV": {"r²SCAN": 0.99}}, {"hop": 2, "between_forms": ["B", "B"], "atoms_that_move_A": [["N", 1.49]], "N_at_the_top": {"height_A": 0.92, "neighbours_A": {"Al": [1.8, 2.06, 2.09], "Ir": [2.0, 2.01]}, "next_atom_beyond_those_A": 2.64, "Voronoi_volume_A3": 9.0, "Bader_charge_e": -1.94}, "top_over_its_two_ends_eV": {"r²SCAN": [0.47, 0.47]}, "top_over_the_lowest_form_eV": {"r²SCAN": 1.38}}, {"hop": 3, "between_forms": ["C", "D"], "atoms_that_move_A": [["N", 1.42]], "N_at_the_top": {"height_A": 0.0, "neighbours_A": {"Ir": [2.0, 2.0, 2.05], "Al": [2.08, 2.29, 2.3]}, "next_atom_beyond_those_A": 2.81, "Voronoi_volume_A3": 9.3, "Bader_charge_e": -1.61}, "top_over_its_two_ends_eV": {"r²SCAN": [0.85, 0.57]}, "top_over_the_lowest_form_eV": {"r²SCAN": 1.9}}, {"hop": 4, "between_forms": ["C", "A"], "atoms_that_move_A": [["N", 2.33]], "N_at_the_top": {"height_A": 0.0, "neighbours_A": {"Al": [1.76, 1.76], "Ir": [1.95]}, "next_atom_beyond_those_A": 2.32, "Voronoi_volume_A3": 10.2, "Bader_charge_e": -1.83}, "top_over_its_two_ends_eV": {"r²SCAN": [0.97, 2.02]}, "top_over_the_lowest_form_eV": {"r²SCAN": 2.02}}, {"hop": 5, "between_forms": ["A", "D"], "atoms_that_move_A": [["N", 2.23]], "N_at_the_top": {"height_A": 0.0, "neighbours_A": {"Al": [1.79], "Ir": [1.9, 1.9]}, "next_atom_beyond_those_A": 2.66, "Voronoi_volume_A3": 10.8, "Bader_charge_e": -1.33}, "top_over_its_two_ends_eV": {"r²SCAN": [2.02, 0.69]}, "top_over_the_lowest_form_eV": {"r²SCAN": 2.02}}], "lowest_route_along_[1-10]": {"hops_in_a_repeat": 3, "repeat_A": {"[1-10]": 4.23, "[11-1]": 0.0}, "highest_hop": 2, "migration_barrier_eV": {"r²SCAN": 1.38, "PBEsol": 1.25, "RPBE": 1.19}}, "lowest_route_along_[11-1]": {"hops_in_a_repeat": 3, "repeat_A": {"[1-10]": 0.0, "[11-1]": 5.18}, "highest_hop": 5, "migration_barrier_eV": {"r²SCAN": 2.02, "PBEsol": 1.95, "RPBE": 1.7}}}], "result": {"in the perfect crystal": {"migration_barrier_eV": {"r²SCAN": 0.48, "PBEsol": 0.49, "RPBE": 0.44}}, "along [1-10]": {"migration_barrier_eV": {"r²SCAN": 1.38, "PBEsol": 1.25, "RPBE": 1.19}}, "along [11-1]": {"migration_barrier_eV": {"r²SCAN": 2.02, "PBEsol": 1.95, "RPBE": 1.7}}, "segregation_energy_eV_negative_if_bound": {"r²SCAN": -1.94, "PBEsol": -1.74, "RPBE": -1.6}, "easiest_top_over_the_lowest_state_in_the_perfect_crystal_eV": {"r²SCAN": -0.56, "PBEsol": -0.49, "RPBE": -0.41}, "easiest_direction_less_the_perfect_crystal_eV": {"r²SCAN": 0.9, "PBEsol": 0.75, "RPBE": 0.75}, "agreement": "The methods agree on the sign. In r²SCAN, PBEsol and RPBE the migration barrier is higher along the boundary. They span 0.15 eV, or 17% of the largest.", "with_the_segregation_energy_counted": {"about": "That difference plus the segregation energy is the change in the activation energy of the flux that this defect carries, while it's dilute and in equilibrium with the perfect crystal. A strongly bound one soon fills its sites, and then gains less. Another defect may carry more.", "easiest_direction_less_the_perfect_crystal_eV": {"r²SCAN": -1.04, "PBEsol": -0.98, "RPBE": -0.85}, "agreement": "The methods agree on the sign. In r²SCAN, PBEsol and RPBE that flux has a lower activation energy along the boundary. They span 0.19 eV, or 18% of the largest."}, "log10_rates": {"about": "The common logarithm of (kT/h) exp(−E/kT), per second, with that migration barrier as E. The prefactor is assumed, and entropies and correlation are left out, so it may be off by a few powers of ten. It's for a defect that is already there.", "at_100_C": {"easiest direction": {"r²SCAN": -5.7, "PBEsol": -4.0, "RPBE": -3.2, "spread": 2.5}, "perfect crystal": {"r²SCAN": 6.4, "PBEsol": 6.3, "RPBE": 6.9, "spread": 0.6}}, "at_400_C": {"easiest direction": {"r²SCAN": 2.8, "PBEsol": 3.8, "RPBE": 4.2, "spread": 1.4}, "perfect crystal": {"r²SCAN": 9.6, "PBEsol": 9.5, "RPBE": 9.9, "spread": 0.4}}}}, "structures": {"of": "N as an interstitial, at the boundary, relaxed in r²SCAN", "cell_A": [[8.4672, 5.1851, 0.0], [-8.4672, 5.1851, 0.0], [0.0, 0.0, 24.7844]], "boundary_at_z_A": 12.39, "symbols": "Al Ir Al Ir Ir Al Al Ir Al Ir Ir Al Al Ir Al Ir Ir Al Al Ir Al Ir Ir Al Al Ir Al Ir Al Ir Al Ir Ir Al Ir Al Ir Al Ir Al Al Ir Al Ir Al Ir Al Ir Al Ir Al Ir Ir Al Ir Al Ir Al Al Ir Al Ir Al Ir Al Ir Ir Al Ir Al Ir Al Ir Al Al Ir Al Ir Al Ir Al Ir Al Ir Al Ir Ir Al Ir Al Ir Al Al Ir Al Ir Al Ir Al Ir Ir Al Ir Al Ir Al Ir Al Al Ir Al Ir Al Ir Al Ir Al Ir Al Ir Ir Al Ir Al Ir Al Al Ir Al Ir Al Ir Al Ir Ir Al Ir Al Ir Al Ir Al Al Ir Al Ir Al Ir Al Ir Al Ir Al Ir Ir Al Ir Al Ir Al N", "lowest_form_A": [[-2.12, 9.56, 0.0], [-2.12, 6.96, 0.0], [-4.23, 6.09, 1.33], [-4.23, 8.66, 1.37], [-4.23, 8.66, 23.42], [-4.23, 6.09, 23.45], [2.12, 4.37, 0.0], [2.12, 1.78, 0.0], [0.0, 0.9, 1.33], [0.0, 3.48, 1.37], [0.0, 3.48, 23.42], [0.0, 0.9, 23.45], [2.12, 9.56, 0.0], [2.12, 6.96, 0.0], [0.0, 6.09, 1.33], [0.0, 8.66, 1.37], [0.0, 8.66, 23.42], [0.0, 6.09, 23.45], [6.35, 9.56, 0.0], [6.35, 6.96, 0.0], [4.23, 6.09, 1.33], [4.23, 8.66, 1.37], [4.23, 8.66, 23.42], [4.23, 6.09, 23.45], [-2.12, 7.79, 2.49], [-2.12, 5.2, 2.52], [-4.23, 9.52, 3.74], [-4.23, 6.92, 3.77], [-2.12, 6.05, 4.96], [-2.12, 8.65, 4.97], [-4.24, 7.78, 6.19], [-4.24, 5.18, 6.19], [-2.12, 6.9, 7.4], [-2.12, 9.51, 7.42], [-4.23, 8.62, 8.6], [-4.23, 6.03, 8.64], [-2.12, 10.36, 9.86], [-2.12, 7.78, 9.88], [-4.22, 6.88, 11.01], [-4.23, 9.46, 11.04], [-2.19, 5.99, 12.39], [-2.17, 8.6, 12.39], [-4.23, 9.46, 13.74], [-4.22, 6.88, 13.78], [-2.12, 7.78, 14.9], [-2.12, 10.36, 14.92], [-4.23, 6.03, 16.14], [-4.23, 8.62, 16.18], [-2.12, 9.51, 17.37], [-2.12, 6.9, 17.38], [-4.24, 7.78, 18.6], [-4.24, 5.18, 18.6], [-2.12, 8.65, 19.81], [-2.12, 6.05, 19.82], [-4.23, 6.92, 21.01], [-4.23, 9.52, 21.04], [-2.12, 5.2, 22.26], [-2.12, 7.79, 22.29], [2.12, 2.6, 2.49], [2.12, 0.02, 2.52], [0.0, 4.33, 3.74], [0.0, 1.74, 3.77], [2.12, 0.86, 4.96], [2.12, 3.46, 4.97], [-0.0, 2.59, 6.19], [0.0, 0.0, 6.18], [2.12, 1.72, 7.41], [2.12, 4.32, 7.41], [0.0, 3.45, 8.61], [-0.0, 0.86, 8.64], [2.11, 5.17, 9.82], [2.12, 2.58, 9.89], [0.0, 1.69, 11.02], [-0.01, 4.22, 11.07], [2.11, 0.76, 12.39], [2.27, 3.27, 12.39], [-0.01, 4.23, 13.71], [0.0, 1.69, 13.76], [2.12, 2.58, 14.89], [2.11, 5.17, 14.97], [-0.0, 0.86, 16.14], [0.0, 3.45, 16.17], [2.12, 4.32, 17.37], [2.12, 1.72, 17.38], [0.0, 2.59, 18.59], [0.0, 0.0, 18.6], [2.12, 3.46, 19.81], [2.12, 0.87, 19.82], [0.0, 1.74, 21.01], [0.0, 4.33, 21.05], [2.12, 0.02, 22.26], [2.12, 2.6, 22.29], [2.12, 7.79, 2.49], [2.12, 5.2, 2.52], [0.0, 9.52, 3.74], [-0.0, 6.92, 3.77], [2.12, 6.05, 4.96], [2.12, 8.65, 4.96], [-0.0, 7.78, 6.19], [-0.0, 5.18, 6.18], [2.12, 6.91, 7.39], [2.11, 9.51, 7.41], [-0.01, 8.66, 8.59], [-0.0, 6.04, 8.6], [2.12, 10.35, 9.86], [2.13, 7.77, 9.87], [-0.0, 6.94, 10.89], [-0.02, 9.45, 11.05], [2.24, 5.91, 12.39], [2.11, 8.57, 12.39], [-0.02, 9.45, 13.73], [0.0, 6.94, 13.89], [2.13, 7.78, 14.91], [2.12, 10.35, 14.92], [-0.0, 6.04, 16.18], [-0.01, 8.66, 16.19], [2.11, 9.51, 17.37], [2.12, 6.91, 17.4], [-0.0, 7.78, 18.6], [0.0, 5.18, 18.6], [2.12, 8.65, 19.82], [2.12, 6.05, 19.83], [0.0, 6.92, 21.01], [0.0, 9.52, 21.04], [2.12, 5.2, 22.26], [2.12, 7.79, 22.29], [6.35, 7.79, 2.49], [6.35, 5.2, 2.52], [4.23, 9.52, 3.74], [4.24, 6.92, 3.77], [6.35, 6.05, 4.96], [6.35, 8.65, 4.97], [4.23, 7.78, 6.19], [4.24, 5.18, 6.18], [6.35, 6.91, 7.41], [6.35, 9.5, 7.42], [4.23, 8.63, 8.6], [4.23, 6.03, 8.63], [6.36, 10.35, 9.87], [6.35, 7.77, 9.9], [4.22, 6.88, 11.01], [4.22, 9.46, 11.05], [6.35, 5.99, 12.39], [6.24, 8.56, 12.39], [4.22, 9.47, 13.73], [4.22, 6.88, 13.77], [6.35, 7.77, 14.88], [6.36, 10.35, 14.92], [4.23, 6.03, 16.15], [4.23, 8.63, 16.18], [6.35, 9.5, 17.36], [6.35, 6.91, 17.37], [4.23, 7.78, 18.6], [4.24, 5.18, 18.6], [6.35, 8.65, 19.81], [6.35, 6.05, 19.82], [4.24, 6.92, 21.01], [4.24, 9.52, 21.04], [6.35, 5.2, 22.26], [6.35, 7.79, 22.29], [0.37, 5.59, 12.39]], "top_of_the_easiest_route_A": [[-2.12, 9.56, 0.0], [-2.12, 6.96, 0.0], [-4.23, 6.09, 1.33], [-4.23, 8.66, 1.37], [-4.23, 8.66, 23.42], [-4.23, 6.09, 23.45], [2.12, 4.37, 0.0], [2.12, 1.78, 0.0], [0.0, 0.9, 1.33], [0.0, 3.48, 1.37], [0.0, 3.48, 23.42], [0.0, 0.9, 23.45], [2.12, 9.56, 0.0], [2.12, 6.96, 0.0], [0.0, 6.09, 1.33], [0.0, 8.66, 1.37], [0.0, 8.66, 23.42], [0.0, 6.09, 23.45], [6.35, 9.56, 0.0], [6.35, 6.96, 0.0], [4.23, 6.09, 1.33], [4.23, 8.66, 1.37], [4.23, 8.66, 23.42], [4.23, 6.09, 23.45], [-2.12, 7.78, 2.49], [-2.12, 5.19, 2.52], [-4.24, 9.5, 3.74], [-4.23, 6.9, 3.77], [-2.12, 6.02, 4.95], [-2.12, 8.62, 4.96], [-4.23, 7.74, 6.18], [-4.23, 5.15, 6.18], [-2.12, 6.87, 7.39], [-2.12, 9.45, 7.41], [-4.24, 8.58, 8.6], [-4.23, 5.99, 8.63], [-2.12, 10.27, 9.84], [-2.12, 7.71, 9.86], [-4.24, 6.83, 11.03], [-4.26, 9.4, 11.05], [-2.12, 6.14, 12.21], [-2.12, 8.59, 12.39], [-4.26, 9.52, 13.73], [-4.23, 6.95, 13.82], [-2.12, 7.86, 14.93], [-2.12, 10.39, 14.94], [-4.26, 6.1, 16.2], [-4.24, 8.69, 16.19], [-2.12, 9.55, 17.39], [-2.12, 6.99, 17.48], [-4.23, 7.82, 18.61], [-4.24, 5.22, 18.62], [-2.12, 8.7, 19.85], [-2.12, 6.09, 19.85], [-4.24, 6.94, 21.02], [-4.23, 9.54, 21.05], [-2.12, 5.21, 22.27], [-2.12, 7.8, 22.3], [2.12, 2.59, 2.49], [2.12, 0.01, 2.52], [0.0, 4.32, 3.74], [0.0, 1.72, 3.76], [2.12, 0.84, 4.96], [2.12, 3.43, 4.96], [0.0, 2.55, 6.17], [0.0, -0.04, 6.18], [2.12, 1.68, 7.4], [2.12, 4.28, 7.41], [0.01, 3.39, 8.57], [0.01, 0.79, 8.62], [2.11, 5.12, 9.85], [2.11, 2.54, 9.9], [0.0, 1.61, 10.98], [-0.0, 4.21, 11.0], [2.12, 0.82, 12.39], [2.02, 3.43, 12.38], [-0.12, 4.36, 13.71], [-0.01, 1.75, 13.76], [2.1, 2.62, 14.88], [2.09, 5.2, 14.91], [0.02, 0.9, 16.13], [-0.01, 3.49, 16.18], [2.11, 4.36, 17.36], [2.12, 1.76, 17.39], [-0.0, 2.63, 18.6], [0.0, 0.04, 18.6], [2.12, 3.49, 19.82], [2.11, 0.89, 19.83], [0.0, 1.76, 21.02], [0.0, 4.35, 21.05], [2.12, 0.03, 22.27], [2.12, 2.61, 22.3], [2.12, 7.78, 2.49], [2.12, 5.19, 2.52], [0.0, 9.5, 3.74], [0.0, 6.9, 3.77], [2.12, 6.02, 4.96], [2.12, 8.62, 4.96], [0.0, 7.74, 6.18], [0.0, 5.15, 6.18], [2.12, 6.87, 7.4], [2.12, 9.47, 7.41], [0.01, 8.58, 8.6], [0.0, 5.99, 8.63], [2.13, 10.31, 9.85], [2.13, 7.72, 9.9], [0.0, 6.84, 11.03], [0.03, 9.41, 11.05], [2.12, 6.01, 12.39], [2.2, 8.61, 12.38], [0.03, 9.51, 13.73], [-0.0, 6.95, 13.82], [2.14, 7.8, 14.88], [2.14, 10.38, 14.91], [0.03, 6.1, 16.2], [0.01, 8.69, 16.19], [2.13, 9.54, 17.36], [2.12, 6.95, 17.39], [0.0, 7.82, 18.61], [0.01, 5.21, 18.62], [2.12, 8.67, 19.82], [2.12, 6.08, 19.83], [0.0, 6.94, 21.02], [0.0, 9.54, 21.05], [2.12, 5.21, 22.27], [2.12, 7.8, 22.3], [6.35, 7.78, 2.48], [6.35, 5.19, 2.51], [4.23, 9.5, 3.74], [4.23, 6.9, 3.76], [6.35, 6.02, 4.94], [6.35, 8.62, 4.96], [4.23, 7.74, 6.17], [4.23, 5.14, 6.18], [6.35, 6.85, 7.37], [6.35, 9.46, 7.39], [4.23, 8.58, 8.57], [4.23, 5.98, 8.62], [6.35, 10.28, 9.81], [6.35, 7.67, 9.75], [4.24, 6.8, 10.98], [4.24, 9.39, 11.0], [6.35, 5.88, 12.4], [6.35, 8.28, 12.13], [4.35, 9.54, 13.72], [4.25, 6.94, 13.76], [6.35, 7.79, 14.91], [6.35, 10.56, 15.21], [4.22, 6.09, 16.13], [4.25, 8.68, 16.18], [6.35, 9.54, 17.44], [6.35, 6.94, 17.39], [4.24, 7.81, 18.6], [4.23, 5.22, 18.6], [6.35, 8.67, 19.84], [6.35, 6.08, 19.83], [4.23, 6.94, 21.02], [4.23, 9.54, 21.05], [6.35, 5.22, 22.28], [6.35, 7.8, 22.3], [-2.13, 4.71, 13.31]]}, "run_times": ["search for forms and paths on the learned potential PET-MAD (161 atoms): 1,389 s on 16 vCPUs (AMD EPYC).", "r²SCAN relaxations of forms, paths and saddles in the DFT code, 24 runs (129 to 161 atoms): 104 to 6,725 s each on 8 vCPUs (AMD EPYC, Intel Xeon).", "search for forms and paths on the learned potential PET-MAD, 13 runs (129 to 161 atoms): 2 to 1,736 s each on 8 vCPUs (AMD EPYC, Intel Xeon).", "r²SCAN single point, with a search for lower electronic states, in the DFT code, 14 runs (129 to 433 atoms): 44 to 104 s each on one H100.", "PBEsol stresses of the perfect crystal, for its lattice, in the DFT code (2 atoms): 8 s on 16 vCPUs (AMD EPYC).", "PBEsol single point, with a search for lower electronic states, in the DFT code, 6 runs (129 to 161 atoms): 23 to 33 s each on one H100.", "RPBE stresses of the perfect crystal, for its lattice, in the DFT code (2 atoms): 8 s on 16 vCPUs (AMD EPYC).", "RPBE single point, with a search for lower electronic states, in the DFT code, 6 runs (129 to 161 atoms): 22 to 28 s each on one H100.", "r²SCAN single point, with a search for lower electronic states, in the DFT code, 2 runs (128 to 160 atoms): 322 to 694 s each on 16 vCPUs (AMD EPYC).", "PBEsol single point, with a search for lower electronic states, in the DFT code (160 atoms): 344 s on 16 vCPUs (AMD EPYC).", "RPBE single point, with a search for lower electronic states, in the DFT code (160 atoms): 571 s on 16 vCPUs (AMD EPYC).", "PBEsol single point, with a search for lower electronic states, in the DFT code (128 atoms): 20 s on one H200.", "RPBE single point, with a search for lower electronic states, in the DFT code (128 atoms): 28 s on one H200.", "r²SCAN relaxation (129 atoms): 126 s on 8 vCPUs (AMD EPYC).", "r²SCAN relaxation (433 atoms): 57 s on one H100."]}